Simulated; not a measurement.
{"reaction": "Al(CH3)2Cl + Cl → Al(CH2)(CH3)Cl + HCl", "what": "Abstraction in the gas: Cl takes H from C.", "about": "One reaction of two uncharged molecules in the gas. The first is a precursor for atomic layer or chemical vapour deposition, a fragment of one or the product of its earlier exchanges, and the other a co-reactant, etchant, by-product or radical that it may meet. Such reactions run where doses overlap, and are only analogues of those on a surface. The reaction was listed by rule, so the same pair may react faster in another way, and its molecules may never have been made. Each is taken as a monomer, though some, such as BH3 and many of Al's, dimerise. Formulas show which atoms are joined, and no multiple bonds.", "method": {"program": "PySCF 2.15.1, in Gaussian basis sets with density fitting. Elements beyond Kr have scalar-relativistic core potentials, and lighter ones no relativity.", "search": "The learned potential OrbMol-v2 searched each molecule's shapes, conformers and spins. It sought the path from random guesses with the bonds half made, and by drawing the free molecules together, and followed each saddle down on both sides. Isomers of one complex are taken to interconvert freely.", "structures": "The lowest few forms of each molecule and the lowest path's saddles were relaxed in ωB97X-D3(BJ), in def2-TZVP with def2-SVP on C and H. So were that path's intermediates, and the reactants' complex and the deepest one where the potential binds them by over 34 kJ/mol, in one whole spin. That functional also gave the harmonic vibrations (by finite differences), the dipoles, the Mayer bond orders and the Hirshfeld charges, whose free atoms are spherical, spin-restricted Hartree–Fock ones.", "energies": "Single points on those structures in def2-TZVPD, with no counterpoise correction. ωB97M-V is the main method, and each molecule has the spin that is lowest in it. Open shells are unrestricted, and so is a singlet saddle, pair's complex or molecule with a partly filled d shell, where ωB97X-D3(BJ) finds that lower. Those states were tested for stability only in that functional, from which the others start. The d⁰ molecules of Cr, Ru and Os were tested too, unless a doubt says otherwise, but are taken as open shells only where all four functionals prefer that by 8 kJ/mol or more, since exact exchange favours it. Other singlet molecules are restricted and untested. r²SCAN has no exact exchange, and usually puts barriers too low. Spin–orbit coupling is left out, but for the levels of free O, OH and halogen atoms, which are from separate first-order PBE0 runs in our DFT code.", "CCSD(T)": "On restricted Hartree–Fock orbitals with a frozen core, in def2-TZVPP, plus MP2's change on going to def2-QZVPP. It isn't extrapolated to a complete basis. Transition metals' outer s and p shells, and the d shells of Ga to Br and In to I, are correlated in these valence bases with no counterpoise correction, which overbinds their saddles and complexes (by up to 26 kJ/mol, or 39%, in a few tests in MP2).", "thermal_terms": "Ideal gases at 1 bar, of rigid rotors with unscaled harmonic vibrations, each in one conformer. The entropy of modes under about 100 cm⁻¹ is damped by Grimme's formula. All the methods share these terms.", "rates": "Transition-state theory from the free reactants over each saddle, with Eckart's tunnelling. That is in series with their meeting, as hard spheres 5 Å across, and with the products' parting, by detailed balance with such a meeting (or for a single product, with its falling apart at kT/h). They're forward rates, in the limit of high pressure, with any complex in a steady state. An error of 10 kJ/mol changes one eightfold at 300 °C. The shared entropies' error can be tenfold too, and isn't in the spread."}, "known_errors": ["Against measurements on small molecules, ωB97M-V missed three of our five marks. Its reaction enthalpies are off by 7 kJ/mol on average (8%) in 27 cases with no transition metal, which passed, and by 20 (24%) in 14 with one, which missed. Its 16 rates of abstraction are off threefold on average, which passed. Its 12 other rates are off twentyfold, and their changes between like cases by 106%, which missed. The worst are its only two of transition metals: Ti(NMe2)4 with NH3 is ten million times too slow, for no known reason, and Fe(CO)4 with H2, which changes spin, 20,000 times too fast. Its 20 activation energies are off by 7 kJ/mol (42%), which missed. In that order CCSD(T), which lacks that Ti case, is off by 6%, 16%, elevenfold, eightfold and 21%. Four more cases have no calculated rate. Nearly all the rates are of silanes and germanes, and none is of Mo, W, Ru, Rh or Ir, nor of an exchange between centres, a silylation, an addition to an oxo or a transfer of O.", "In 47 random cases with a rate, most of them small, a separate search from other random starts gave one over ten times higher in 1 (2%), by 300,000 times, and over ten times lower in 2.", "DFT refines only the potential's lowest saddle for a stage, unless that fails. "], "molecules": {"Al(CH3)2Cl": {"spin": "singlet", "reacting_bonds": ["C–H 1.10 Å, order 0.93"], "charges_e": ["Al +0.58", "C -0.31"], "dipole_D": 2.18, "symmetry_number": 2}, "Cl": {"spin": "doublet", "dipole_D": 0.0, "symmetry_number": 1}, "Al(CH2)(CH3)Cl": {"spin": "doublet", "charges_e": ["Al +0.55"], "dipole_D": 2.24, "symmetry_number": 1}, "HCl": {"spin": "singlet", "reacting_bonds": ["Cl–H 1.28 Å, order 0.99"], "charges_e": ["Cl -0.13"], "dipole_D": 1.26, "symmetry_number": 1}}, "reaction_enthalpy_at_298_K_kJ_mol": {"ωB97M-V": -17.3, "PW6B95-D3(BJ)": -16.5, "PBE0-D3(BJ)": -20.5, "r²SCAN-D4": -31.2, "CCSD(T)": -16.6, "range": "14.7 kJ/mol, 72% of their mean size", "signs": "agree"}, "of_which_zero_point_kJ_mol": -14.7, "reaction_entropy_at_298_K_J_mol_K": 21.0, "ωB97M-V_reaction_free_energy_at_1_bar_kJ_mol": {"100 °C": -25.6, "200 °C": -28.4, "300 °C": -31.3, "400 °C": -34.3}, "paths": [{"whole_spin": "doublet", "tries": 312, "path": "The lowest found. A lower one may exist.", "stages": [{"saddle_between": "the reactants' complex and the products' complex, by descents in DFT", "imaginary_mode_cm-1": "278i", "enthalpy_over_the_free_reactants_at_298_K_kJ_mol": {"ωB97M-V": -32.8, "PW6B95-D3(BJ)": -37.5, "PBE0-D3(BJ)": -48.4, "r²SCAN-D4": -62.9, "CCSD(T)": -27.8, "range": "35.1 kJ/mol, 84% of their mean size", "signs": "agree"}, "of_which_zero_point_kJ_mol": -13.4, "entropy_at_298_K_J_mol_K": -120.7, "parting": ["C–H 1.71 Å, order 0.22"], "forming": ["Cl–H 1.38 Å, order 0.72"], "other_bonds_between_the_two": ["Al–Cl 2.56 Å, order 0.39"], "charge_on_the_first_reactants_atoms_e": 0.03, "spin_on_them": 0.86, "structure_Å": "Al 0.00 0.00 0.00; C 1.31 1.28 0.74; H 1.40 1.50 1.81; H 1.90 1.98 0.13; H 2.09 -0.23 0.52; C -0.49 -0.01 -1.87; H -0.83 -1.01 -2.18; H 0.36 0.28 -2.52; H -1.32 0.69 -2.07; Cl -1.29 -0.81 1.46; Cl 2.04 -1.54 0.10"}], "lowest_complexes_found": [{"what": "the reactants' complex", "enthalpy_over_the_free_reactants_at_298_K_kJ_mol": {"ωB97M-V": -182.2, "PW6B95-D3(BJ)": -190.6, "PBE0-D3(BJ)": -192.6, "r²SCAN-D4": -210.6, "range": "28.4 kJ/mol, 15% of their mean size", "signs": "agree"}, "entropy_at_298_K_J_mol_K": -109.5, "parting": ["C–H 1.09 Å, order 0.94"], "forming": ["Cl–H 3.26 Å, order 0.00"], "other_bonds_between_the_two": ["Al–Cl 2.11 Å, order 1.15"], "charge_on_the_first_reactants_atoms_e": 0.24, "spin_on_them": 0.97}]}], "rates": {"°C": [100, 200, 300, 400], "log10_rate_constant_cm3_per_molecule_and_s": {"ωB97M-V": [-9.4, -9.4, -9.6, -9.7], "PW6B95-D3(BJ)": [-9.4, -9.3, -9.4, -9.5], "PBE0-D3(BJ)": [-9.4, -9.3, -9.3, -9.3], "r²SCAN-D4": [-9.4, -9.3, -9.3, -9.2], "CCSD(T)": [-9.5, -9.6, -9.8, -10.0], "range": [0.1, 0.3, 0.5, 0.8]}, "ωB97M-V_log10_chance_per_collision": [0.0, -0.1, -0.3, -0.5], "ωB97M-V_limited_at_300_°C_by": "the reactants' meeting, so this is only a ceiling, and the need to line up can make the real rate far lower", "ωB97M-V_tunnelling_factor_at_the_highest_saddle": [1.0, 1.0, 1.0, 1.0]}, "doubts": ["Some of these results are doubtful; see the notes after them."], "notes_on_the_results": {"doubts": ["Its highest saddle lies below the free reactants in electronic energy, where transition-state theory overstates the rate. No barrier was sought on the way into the complex before it.", "At 100 °C and 1 bar a complex's free energy in ωB97M-V is 116 kJ/mol under both the free reactants' and the products'. So once collisions have cooled it the pair can be held there, and the products may come far more slowly than this rate, which counts only free reactants."]}, "run_times": ["search over shapes, conformers and spins, with the learned potential OrbMol-v2, 3 runs (2 to 10 atoms): 10 to 28 s each on 4 vCPUs (AMD EPYC).", "ωB97X-D3(BJ) relaxations and vibrations, and single points in four functionals, in PySCF, 4 runs (1 to 10 atoms): 4 to 287 s each on 4 vCPUs (AMD EPYC).", "search for a reaction's path, with the learned potential OrbMol-v2, 2 runs (11 atoms): 130 to 357 s each on 16 vCPUs (AMD EPYC, Intel Xeon).", "ωB97X-D3(BJ) saddle search and vibrations, and single points in four functionals, in PySCF (11 atoms): 980 s on 8 vCPUs (AMD EPYC).", "ωB97X-D3(BJ) relaxation of a complex, its vibrations, and single points in four functionals, in PySCF (11 atoms): 454 s on 8 vCPUs (AMD EPYC).", "CCSD(T) in a triple-zeta basis, and MP2 in that and a quadruple-zeta one, in PySCF (11 atoms): 1,183 s on 16 vCPUs (AMD EPYC).", "CCSD(T) in a triple-zeta basis, and MP2 in that and a quadruple-zeta one, in PySCF, 2 runs (9 to 10 atoms): 167 to 431 s each on 8 vCPUs (AMD EPYC).", "CCSD(T) in a triple-zeta basis, and MP2 in that and a quadruple-zeta one, in PySCF, 2 runs (1 to 2 atoms): 4 s each on 4 vCPUs (AMD EPYC)."]}